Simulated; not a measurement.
{"property": "nucleation of a metal on a surface: a small cluster, flat against heaped", "metal": "Nb", "atoms": 2, "substrate": "Ir(111)", "series": ["Nb clusters on Ir(111), by the number of atoms", "Clusters of 2 atoms on Ir(111), by the metal", "Clusters of 2 Nb atoms, by the substrate"], "slab": "The slab was cut from the bulk crystal, and its lowest 32 atoms are held. Its cell has 64 atoms.", "method": "Plane-wave PAW DFT, with a dipole correction, a 3×3 k-mesh and 0.15 eV of Gaussian smearing, from which the energies are extrapolated to none. r²SCAN+rVV10 (cutoff 570 eV) chose the structures. RPBE (420 eV) and PBEsol (420 eV) relaxed those again wherever they give a value, with no wider search. Each of these has its own lattice constant. In the DFT code each final energy had a search for lower electronic states with collinear spins, which doesn't try every magnetic order. There is no spin–orbit, zero-point or thermal term, and no vibrations were calculated. The free atom is in each method's lowest state, which needn't be the real atom's.", "search": "The learned potentials PET-MAD-S v1.6.0 and PET-OMat-S v1.0.0 (with D3) relaxed 200 random, grown and altered starts, and any that split or came within 4.3 Å of its periodic image was dropped. r²SCAN+rVV10 at 450 eV on a 2×2 k-mesh shifted off Γ began to relax 6 of their low structures, and went on with 1, of which 1 had the full settings. A potential also chose some of the relaxations' steps, but every structure here ends on DFT's own forces (at most 0.06 eV/Å, or 0.08 in the other relaxed methods).", "definitions": "A cluster is heaped if an atom sits on top of others, or stands over 1.2 Å above one and clearly further from the slab, so an upright one counts. Any other is called flat, and can be tilted, puckered or even three-dimensional. Either may be a saddle. One under which a bond of the slab has parted counts apart, as reacted. Reactions, alloying and defects weren't searched for. But for their difference, the energies are of the lower of flat and heaped, and a positive binding is a gain.", "known_errors": "This method missed our own marks against measurements. In r²SCAN+rVV10, dimers' binding on metals had a median error of 47% (0.09 eV; always guessing the measured median gives 34%), too strong in 6 of 14, with the right sign in 10 of 11 changes over 0.1 eV. Lone atoms' binding, nearly all on metals, had a median error of 26% (0.53 eV; always guessing the measured median gives 15%), too strong in 21 of 26, with the right sign in 48 of 62 changes over 0.1 eV. Whether the flat cluster of six is the lower gave the observed wetting in 50 of 59 pairs, and wrongly said 'wets' in 9 and 'does not wet' in 0, while guessing that metals alone are wetted gets 50. No nitride, silica or passivated face was among these. A search of twice the effort from another seed, on 25 random pairs of this sort, ended over 0.1 eV lower for 8 of 129 structures and as much higher for 1 (by at most 1.2 eV, or 11% of that one's binding against free atoms). It found 6 forms that the first hadn't, and missed 3. With a denser mesh (and a metal one layer thicker) or a wider sheet, the binding per atom of 12 clusters of four against free atoms moved by at most 0.09 eV (2%). Heaped less flat moved by at most 0.11 eV (10% of its mean size), but for one case whose new search missed the lowest heap, by 2.0 eV.", "doubts": ["Some of these results are doubtful; see the notes after them."], "energies_eV": {"binding per atom, against lone adatoms": {"r²SCAN+rVV10": -0.27, "RPBE": -0.25, "PBEsol": -0.24}, "binding of the last atom, against a lone adatom": {"r²SCAN+rVV10": -0.53, "RPBE": -0.5, "PBEsol": -0.49}, "energy per atom over the bulk metal": {"r²SCAN+rVV10": -0.06, "RPBE": 0.06, "PBEsol": 0.16}, "binding per atom, against free atoms": {"r²SCAN+rVV10": 6.82, "RPBE": 6.33, "PBEsol": 7.54}}, "agreement_on_the_sign": {"binding per atom, against lone adatoms": "all 3 methods agree"}, "forms_not_found": {"heaped": "The potentials' search gave no heaped structure, so DFT tried none."}, "structures_in_r²SCAN+rVV10": {"surface_cell_ang": [[10.84, 0.0], [5.42, 9.39]], "flat": {"shape": "a line", "raised_atoms": 0, "distances_between_neighbours_ang": [3.15], "each_atom's_nearest_in_the_slab_ang": ["Ir 2.37, Ir 2.38, Ir 2.53", "Ir 2.37, Ir 2.38, Ir 2.53"], "heights_over_the_clean_slab's_highest_atom_but_H_ang": [1.89, 1.89], "largest_move_of_a_slab_atom_but_H_ang": 0.18, "bader_charge_e": 2.09, "atoms'_Hirshfeld_moments_muB": [0.2, 0.2], "moment_of_the_cell_muB": 0.6, "work_function_eV": 3.69, "binding_within_the_cluster_lifted_off_and_frozen_eV": 1.26, "binding_of_that_frozen_cluster_to_the_slab_eV": 12.38, "distance_to_its_periodic_image_ang": 7.7, "atoms_from_its_middle_ang": ["Nb -1.58 0.00 0.00", "Nb 1.58 0.00 0.00"], "nearest_slab_atoms_ang": ["Ir -1.38 -1.56 -1.77", "Ir 1.37 -1.56 -1.78", "Ir 2.79 0.96 -1.81", "Ir -2.80 0.96 -1.81", "Ir 0.00 0.96 -1.73"]}}, "lone_adatom": {"binding_against_the_free_atom_eV": {"r²SCAN+rVV10": 7.09, "RPBE": 6.58, "PBEsol": 7.79}, "in_r²SCAN+rVV10": {"each_atom's_nearest_in_the_slab_ang": ["Ir 2.40, Ir 2.40, Ir 2.40"], "heights_over_the_clean_slab's_highest_atom_but_H_ang": [1.82], "largest_move_of_a_slab_atom_but_H_ang": 0.15, "bader_charge_e": 1.2, "atoms'_Hirshfeld_moments_muB": [0.0], "moment_of_the_cell_muB": 0.0, "work_function_eV": 4.34}}, "free_atom's_unpaired_electrons": {"r²SCAN+rVV10": 5.0, "RPBE": 5.0, "PBEsol": 5.0}, "bulk_metal_cohesive_energy_eV": {"r²SCAN+rVV10": 6.76, "RPBE": 6.39, "PBEsol": 7.7}, "clean_slab_in_r²SCAN+rVV10": {"work_function_eV": 5.57}, "notes_on_the_results": {"doubts": ["The program questioned the state or energy of the free atom in PBEsol (fractionally_occupied_shell)."]}, "run_times": ["search for a cluster's structures on the learned potential PET-MAD-S v1.6.0, 2 runs (65 to 66 atoms): 168 to 435 s each on 8 vCPUs (AMD EPYC).", "search for a cluster's structures on the learned potential PET-OMat-S v1.0.0, 2 runs (65 to 66 atoms): 67 to 175 s each on 8 vCPUs (AMD EPYC).", "r²SCAN+rVV10 points of a first look at a cluster (first steps chosen on PET-MAD-S v1.6.0, corrected to them), in the DFT code, 5 runs (65 to 66 atoms): 17 to 27 s each on one H100.", "r²SCAN+rVV10 points of a first look at a cluster (first steps chosen on PET-OMat-S v1.0.0, corrected to them), in the DFT code, 5 runs (65 to 66 atoms): 16 to 17 s each on one H100.", "r²SCAN+rVV10 points that relax a cluster, with the search for lower states (first steps chosen on PET-MAD-S v1.6.0, corrected to them), in the DFT code (66 atoms): 111 s on one H100.", "RPBE points that relax a cluster, with the search for lower states (first steps chosen on PET-MAD-S v1.6.0, corrected to them), in the DFT code (66 atoms): 45 s on one H100.", "PBEsol points that relax a cluster, with the search for lower states (first steps chosen on PET-MAD-S v1.6.0, corrected to them), in the DFT code (66 atoms): 29 s on one H100.", "r²SCAN+rVV10 single points of a cluster lifted off its slab, with the search for lower states, in the DFT code (2 atoms): 20 s on one H100.", "r²SCAN+rVV10 relaxation of a bulk metal in the DFT code, 2 runs (1 atoms): 12 to 14 s each on 8 vCPUs (AMD EPYC).", "r²SCAN+rVV10 relaxation of a clean slab (64 atoms): 576 s on 16 vCPUs (AMD EPYC).", "test of whether clusters break a slab's bonds, on the learned potential PET-MAD-S v1.6.0 (68 atoms): 68 s on 4 vCPUs (Intel Xeon).", "test of whether clusters break a slab's bonds, on the learned potential PET-OMat-S v1.0.0 (68 atoms): 72 s on 4 vCPUs (AMD EPYC).", "r²SCAN+rVV10 points that relax a cluster, with the search for lower states (first steps chosen on PET-OMat-S v1.0.0, corrected to them), in the DFT code (65 atoms): 46 s on one H100.", "RPBE relaxation of a bulk metal in the DFT code, 2 runs (1 atoms): 8 to 9 s each on 8 vCPUs (AMD EPYC).", "RPBE relaxation of a clean slab, 2 runs (64 atoms): 17 to 222 s each on 16 vCPUs (AMD EPYC).", "RPBE points that relax a cluster, with the search for lower states (first steps chosen on PET-OMat-S v1.0.0, corrected to them), in the DFT code (65 atoms): 26 s on one H100.", "PBEsol relaxation of a bulk metal in the DFT code, 2 runs (1 atoms): 8 s each on 8 vCPUs (AMD EPYC).", "PBEsol relaxation of a clean slab, 2 runs (64 atoms): 17 to 204 s each on 16 vCPUs (AMD EPYC).", "PBEsol points that relax a cluster, with the search for lower states (first steps chosen on PET-OMat-S v1.0.0, corrected to them), in the DFT code (65 atoms): 24 s on one H100.", "r²SCAN+rVV10 single point of a clean slab, with the search for lower states, in the DFT code (64 atoms): 574 s on 16 vCPUs (AMD EPYC).", "r²SCAN+rVV10 states of a free atom in the DFT code (1 atoms): 95 s on 8 vCPUs (AMD EPYC).", "RPBE single point of a clean slab, with the search for lower states, in the DFT code (64 atoms): 209 s on 16 vCPUs (AMD EPYC).", "RPBE states of a free atom in the DFT code (1 atoms): 17 s on 8 vCPUs (AMD EPYC).", "PBEsol single point of a clean slab, with the search for lower states, in the DFT code (64 atoms): 223 s on 16 vCPUs (AMD EPYC).", "PBEsol states of a free atom in the DFT code (1 atoms): 28 s on 8 vCPUs (AMD EPYC)."]}